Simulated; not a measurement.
{"series": "Local modes of Si_Hf–H_i in hafnon, HfSiO₄, by charge", "what_changes": "the charge", "about": "These values are gathered from the members' own records, and the series may have further members that aren't given here. A pair of members is compared in the methods that have both. The methods disagree on it if two put it in opposite orders, each by more than any stated margin, and it's otherwise too close to tell if one is within that margin. Signs are counted likewise. A percentage is null where the mean size is within the margin. Agreement between methods doesn't show that they're right.", "quantities": [{"quantity": "the harmonic wavenumber of the highest local vibrational mode of the defect's light atoms and their neighbours, in cm⁻¹", "methods_and_checks": ["Plane-wave PAW DFT in VASP, by finite displacements, in cells of 64 to 224 sites. Each method relaxes the defect itself, on one fixed lattice. A mode counts as local only outside the host's phonon bands, so a defect with none may still vibrate faster than one whose mode lies in a gap between them. Another method's value is for the mode that is highest in r²SCAN, though it may not be that method's own highest. It's r²SCAN's value times their ratio, which may be from a smaller cell or fewer k-points. A small v is a vacancy. For modes of H, r²SCAN passed a check against 43 measured lines, mostly stretches, in Si, Ge, III–V and II–VI compounds and oxides. Taking the anharmonic fundamental where one is given, it was 3.3% off on average and 12% at worst, and its changes between defects in one host were 15% off, with the right sign in all 61 that were over 3%. Ten of those stretches have only a harmonic value, which was 5% too high on average. With the same anharmonic shifts, HSE06 was about 4% off (mostly too high), PBEsol 6% (mostly too low) and RPBE 3%."], "members": [{"member": "-1", "note": "In r²SCAN it lies 144% above the host's phonon bands. The light atom with the largest share is H (96%), which is nearest to Si at 1.39 Å.", "r²SCAN": 2730.0, "HSE06": 2712.0, "PBEsol": 2538.0, "RPBE": 2666.0}, {"member": "+1", "note": "In r²SCAN it lies 180% above the host's phonon bands. The light atom with the largest share is H (94%), which is nearest to O at 1.00 Å.", "r²SCAN": 3131.0, "HSE06": 3231.0, "PBEsol": 2643.0, "RPBE": 2900.0}], "agreement": {"margin": 10.0, "all methods": {"on_each_member's_sign": {"agree": 2, "disagree": 0}, "on_each_pair's_order": {"agree": 1, "disagree": 0}}, "HSE06 against r²SCAN": {"on_each_member's_sign": {"agree": 2, "disagree": 0}, "on_each_pair's_order": {"agree": 1, "disagree": 0}, "mean_difference": 41.0, "mean_absolute_difference_as_percent_of_the_mean_size": 2.0, "mean_absolute_difference_in_changes_between_members_as_percent_of_their_mean_size": 29.4}, "PBEsol against r²SCAN": {"on_each_member's_sign": {"agree": 2, "disagree": 0}, "on_each_pair's_order": {"agree": 1, "disagree": 0}, "mean_difference": -340.0, "mean_absolute_difference_as_percent_of_the_mean_size": 11.6, "mean_absolute_difference_in_changes_between_members_as_percent_of_their_mean_size": 73.8}, "RPBE against r²SCAN": {"on_each_member's_sign": {"agree": 2, "disagree": 0}, "on_each_pair's_order": {"agree": 1, "disagree": 0}, "mean_difference": -148.0, "mean_absolute_difference_as_percent_of_the_mean_size": 5.0, "mean_absolute_difference_in_changes_between_members_as_percent_of_their_mean_size": 41.6}}}]}